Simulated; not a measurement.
{"film": "amorphous In–Ga–Zn oxide (In:Ga:Zn = 4:2:3)", "defect": "an oxygen vacancy", "series": "Oxygen vacancies in amorphous In–Ga–Zn oxide (In:Ga:Zn = 4:2:3), from site to site", "method": "Plane-wave PAW DFT in our DFT code, at the one k-point (¼, ¼, ¼) and at the film's own fixed lattice. r²SCAN found the structures, with the middle of a smooth cutoff at 330 eV in the searches and then at 540 eV. HSE06, DD-PBE0 and HISS are single points at those structures, at 510 eV. DD-PBE0 has 1/ε∞ = 0.267 of exact exchange, by the film's calculated ε∞, and HISS is a double range-separated hybrid. An even number of electrons was relaxed without spin, and then tested for a lower magnetic state in r²SCAN, but in the hybrids only at saddles with a narrow gap. \"HSE06, relaxed\" is no single point, but has each structure converged again in HSE06. At each charge DFT relaxed starting structures about the site, and for a full shell that stayed there a learned potential proposed more. The lowest form at the site was taken, which needn't be the lowest in the cell. Where hops were searched, it then settled, step by step, into any lower minimum that it reaches with its electrons kept, either over less than 0.2 eV or, if that minimum is no hop away, by a way no higher than its lowest hop. Values are for the settled form unless they say otherwise. A vacancy lies at that O site of the perfect film which is left over when all O are matched to those by the least movement, so it can move while trapped electrons stay on some of the same metals. An ionised one often settles at another site, and its main level then includes that move. Annealing, which wasn't done, would let an ionised one find lower sites and the glass close up further about it, and so raise its levels. A hop moves an O or H by over 1.5 Å to another site, or changes what an H is bonded to. It keeps any trapped electrons at every minimum and saddle on its way, and in r²SCAN has a barrier back of at least 0.15 eV. Its barrier is r²SCAN's highest saddle over the start, with no zero-point energy or correction for images. Where it has several, those within 0.1 eV of that one were tested too, and some lower ones, as where its prefactor is large. Its rate adds the waiting time over any of them that lengthens the wait by a quarter or more in some method. An untested one may still be the slowest. A rate is along that one way, and counts no time in any minimum but the start. A hop's end may fall further. A single hop may be undone, so these aren't the activation energies of diffusion. Climbing-image nudged elastic bands (NEBs) ran towards the likeliest neighbouring minima. A saddle was sought at each hump, and any that converged was relaxed down both sides, until saddles, or NEBs with no hump, joined the two ends, or a few rounds had run. The lowest hops found are given, with each sort of end in turn. Rates are from harmonic transition-state theory with quantum modes and no thermal expansion, times Skodje and Truhlar's tunnelling factor for a parabolic barrier. A prefactor is one saddle's rate divided by exp(−barrier/kT), so it includes the zero-point energy, which the barrier leaves out. Every method's rate has r²SCAN's prefactor, in which any other mode within 15 cm⁻¹ of zero counts as 15. The modes are the whole cell's, at the lower cutoff. Structures and charges are r²SCAN's. In, Ga and Zn count as bonded to O within 2.65, 2.35 and 2.5 Å, and to H within 2.45, 2.2 and 2.25. A bond to O is broken or made if it passes that by 0.15 Å on both sides. Coordinates are in Å from the O, the vacant site, the H or the middle of two H.", "film's_making": "The film is modelled by 6 cubic, periodic and stoichiometric cells of 168 atoms, with no surface and no hydrogen of their own. A learned potential cooled each from a melt, at 10 K/ps from 1,900 to 700 K, at no pressure. 2 more of this film's cells were dropped for beginning to crystallise. r²SCAN relaxed the cells to zero pressure, though a cube keeps a shear stress of about 1 GPa, and aged them: it put a vacancy (neutral, and +2) or a proton at each O, or a hydride beside each metal atom, relaxed, undid that and relaxed again, and kept any form that was over 0.04 eV lower with no O–O or metal–metal bond. A wider search can still find lower ones. A sputtered or ALD film isn't made so, and its structure may differ.", "known_errors": "At 34 sites r²SCAN's search was repeated with twice the effort and another seed. Of their 50 lowest barriers, 37 stayed within 0.05 eV. The rest moved by a median of 24%, and three several-fold, mostly as the defect began in another form. At the full cutoff and with opposite finite differences, 12 hops' r²SCAN prefactors moved by 0.08 of a decade (root mean square; 20%), but the harmonic approximation itself wasn't tested. Converged again in cells eight times as large, in r²SCAN at the lower cutoff, 61 barriers moved by 0.10 eV (root mean square; 12% of their mean), and most where the defect rearranges the film widely. Nine more had saddles whose filled level lay over r²SCAN's conduction edge or within 0.3 eV of it, and at least four of those ionised. Even with their electrons kept at the defect, the nine fell by 25% on average (17% in HSE06 at those structures), and two by over 75%. At the same structures, 31 r²SCAN barriers differed in VASP by 0.05 eV (root mean square; 6%). Against the RPA at the same structures, 36 barriers of defects with H were on average 12% lower in r²SCAN, and 7 to 8% in HSE06 and DD-PBE0, while HISS's scattered by 12%. For 24 of bare vacancies, the root mean square difference was 5% in HSE06 and DD-PBE0, 10% in r²SCAN and 14% in HISS. ", "lab_check": "We found no measured barrier or rate that is known to be this defect's, so these values are unchecked. Models of films' anneals and transistors' drift that were built on like calculations have missed their tests against measurements.", "cell": {"atoms": "In32 Ga16 Zn24 O96", "side_Å": 12.83, "film's_density_g/cm³": 6.04}, "site": "cell 1, site 121 (In2Ga2), an O that was chosen at random, apart from its cell's others", "charges": [{"charge": "+2", "start": {"vacant_O_site_in_the_perfect_film,_which_isn't_the_chosen_one": {"its_metals_(and_how_many_O_each_has)": "Ga at 1.84 Å (4 O), Zn at 1.89 Å (4 O), In at 2.20 Å (6 O)", "Bader_charge_e": -1.27, "electron's_potential_energy_over_the_mean_at_O_eV": 0.43}}, "search": "20 relaxations at neighbouring places, 40 NEBs and 51 saddles, after pooling with another search in this cell", "hops": [{"hop": "the vacancy moves", "saddles_on_the_way": 4, "at_the_highest": "a rearrangement on the way", "film's_change": {"furthest_move": "O by 3.05 Å", "move_over_0.5_Å": "7 O, 4 Ga, 2 Zn and 1 In", "bonds_broken": "2 In–O, 5 Ga–O and 2 Zn–O", "bonds_made": "5 In–O, 4 Ga–O and 2 Zn–O"}, "saddle": {"its_unstable_mode_moves_most": "Ga", "moving_O's_metals": "Zn at 1.88 Å (4 O), Zn at 1.96 Å (4 O), Zn at 2.00 Å (4 O)", "atoms_within_3.5_Å_of_the_moving_O_xyz": "O 0.00 0.00 0.00; Zn -1.04 -1.44 0.61; Zn 0.05 1.44 1.34; Zn 1.92 0.51 -0.16; Ga -0.73 1.14 -2.33; O 1.53 2.34 0.30; O -1.95 1.70 -1.17; O 2.81 -0.53 1.25; O 0.22 -2.77 1.46; O -1.67 2.32 1.40; O 2.79 -0.28 -1.66; O -0.77 -0.44 -3.17; Zn -2.80 0.78 1.55; O -1.52 -2.87 -0.75; O -2.72 -1.13 1.58; O 0.82 1.99 -2.64; Zn -1.82 -1.79 -2.32; Ga 2.01 -2.26 1.73", "imaginary_wavenumber_cm⁻¹": 136}, "end": {"metals_about_the_emptied_site": "InGa2"}, "end_over_the_start_eV": {"r²SCAN": -0.2, "HSE06": -0.44, "DD-PBE0": -0.47, "HISS": -0.77, "HSE06, relaxed": -0.42}, "barrier_eV": {"r²SCAN": 0.92, "HSE06": 0.9, "DD-PBE0": 0.9, "HISS": 0.91, "HSE06, relaxed": 0.91}, "barrier's_range_across_methods": {"eV": 0.02, "percent_of_their_mean": 2}, "zero-point_change_eV": 0.01, "other_saddles_that_slow_it": [{"over_r²SCAN's_highest_eV": {"r²SCAN": -0.06, "HSE06": -0.21, "DD-PBE0": -0.23, "HISS": -0.43}, "imaginary_wavenumber_cm⁻¹": 120, "zero-point_change_eV": 0.07, "prefactor_THz": {"100 °C": 0.52, "250 °C": 0.79, "400 °C": 0.94}}], "rates": {"100 °C": {"prefactor_THz": 2.0, "log10_of_the_rate_per_second": {"r²SCAN": -0.3, "HSE06": 0.1, "DD-PBE0": 0.1, "HISS": 0.0, "HSE06, relaxed": 0.1}, "range_in_decades": 0.4}, "250 °C": {"prefactor_THz": 2.1, "log10_of_the_rate_per_second": {"r²SCAN": 3.3, "HSE06": 3.6, "DD-PBE0": 3.6, "HISS": 3.5, "HSE06, relaxed": 3.6}, "range_in_decades": 0.4}, "400 °C": {"prefactor_THz": 2.2, "log10_of_the_rate_per_second": {"r²SCAN": 5.2, "HSE06": 5.6, "DD-PBE0": 5.6, "HISS": 5.5, "HSE06, relaxed": 5.5}, "range_in_decades": 0.3}}, "notes": ["Its rates count the other saddle given too, while the barrier and the prefactor beside them are those of r²SCAN's highest alone. A height over it is from single points at both saddles, as the search left them, with spin tested only at a narrow gap. Relaxed HSE06 takes HSE06's."]}, {"hop": "the vacancy moves", "saddles_on_the_way": 3, "at_the_highest": "a rearrangement on the way", "film's_change": {"furthest_move": "O by 1.70 Å", "move_over_0.5_Å": "5 O, 3 Zn and 1 Ga", "bonds_broken": "2 In–O, 2 Ga–O and 3 Zn–O", "bonds_made": "2 In–O, 1 Ga–O and 4 Zn–O"}, "saddle": {"its_unstable_mode_moves_most": "Zn", "moving_O's_metals": "Zn at 1.91 Å (4 O), Zn at 1.98 Å (4 O), In at 2.21 Å (6 O)", "atoms_within_3.5_Å_of_the_moving_O_xyz": "O 0.00 0.00 0.00; Zn 0.81 1.73 0.01; Zn -0.74 -0.36 -1.80; In -1.38 0.64 1.60; Zn 1.52 -1.82 0.99; O 0.11 2.00 2.05; O -2.59 -0.79 -1.42; O 2.63 -1.53 -0.54; O -2.61 1.66 0.18; O 2.58 1.66 0.88; O -2.57 -1.18 1.54; Zn 1.58 -2.07 -2.12; O -0.31 -2.09 -2.61; O 0.25 -2.88 1.89; Zn 3.46 0.08 0.27", "imaginary_wavenumber_cm⁻¹": 64}, "end": {"metals_about_the_emptied_site": "In2GaZn"}, "end_over_the_start_eV": {"r²SCAN": 0.86, "HSE06": 0.77, "DD-PBE0": 0.76, "HISS": 0.61, "HSE06, relaxed": 0.79}, "barrier_eV": {"r²SCAN": 1.14, "HSE06": 1.06, "DD-PBE0": 1.05, "HISS": 0.86, "HSE06, relaxed": 1.08}, "barrier's_range_across_methods": {"eV": 0.29, "percent_of_their_mean": 28}, "zero-point_change_eV": 0.05, "other_saddles_that_slow_it": [{"over_r²SCAN's_highest_eV": {"r²SCAN": -0.01, "HSE06": -0.01, "DD-PBE0": -0.01, "HISS": 0.0}, "imaginary_wavenumber_cm⁻¹": 61, "zero-point_change_eV": 0.04, "prefactor_THz": {"100 °C": 2.6, "250 °C": 3.5, "400 °C": 4.0}}], "rates": {"100 °C": {"prefactor_THz": 2.4, "log10_of_the_rate_per_second": {"r²SCAN": -3.3, "HSE06": -2.2, "DD-PBE0": -2.0, "HISS": 0.5, "HSE06, relaxed": -2.5}, "range_in_decades": 3.8}, "250 °C": {"prefactor_THz": 3.4, "log10_of_the_rate_per_second": {"r²SCAN": 1.3, "HSE06": 2.0, "DD-PBE0": 2.2, "HISS": 4.0, "HSE06, relaxed": 1.8}, "range_in_decades": 2.7}, "400 °C": {"prefactor_THz": 3.9, "log10_of_the_rate_per_second": {"r²SCAN": 3.8, "HSE06": 4.4, "DD-PBE0": 4.5, "HISS": 5.9, "HSE06, relaxed": 4.2}, "range_in_decades": 2.1}}, "notes": ["Its rates count the other saddle given too, while the barrier and the prefactor beside them are those of r²SCAN's highest alone. A height over it is from single points at both saddles, as the search left them, with spin tested only at a narrow gap. Relaxed HSE06 takes HSE06's."]}, {"hop": "the vacancy moves", "saddles_on_the_way": 2, "film's_change": {"furthest_move": "O by 1.89 Å", "move_over_0.5_Å": "2 O, 1 Zn and 1 Ga", "bonds_broken": "1 Ga–O and 2 Zn–O", "bonds_made": "1 In–O, 1 Ga–O and 2 Zn–O"}, "saddle": {"its_unstable_mode_moves_most": "O", "moving_O's_metals": "Zn at 1.95 Å (4 O), In at 2.07 Å (6 O), Zn at 2.47 Å (4 O)", "atoms_within_3.5_Å_of_the_moving_O_xyz": "O 0.00 0.00 0.00; Zn 1.61 -1.07 0.21; In -1.51 1.15 0.83; Zn 0.73 2.26 -0.70; Ga -0.67 -1.45 2.16; O 0.03 2.62 1.14; O -0.76 0.19 2.86; O 2.60 -0.91 -1.49; O 2.62 -0.15 1.70; O 0.97 -2.26 2.03; O -3.15 -0.46 0.67; O 2.55 2.20 -0.02; O -2.57 -0.10 -2.22; O -2.44 2.26 -0.77; Ga -3.03 -1.35 -0.97; In 2.06 1.90 2.04; O -1.89 -2.78 -0.81", "imaginary_wavenumber_cm⁻¹": 208}, "end": {"metals_about_the_emptied_site": "InZn3"}, "end_over_the_start_eV": {"r²SCAN": 0.36, "HSE06": 0.3, "DD-PBE0": 0.28, "HISS": 0.21, "HSE06, relaxed": 0.31}, "barrier_eV": {"r²SCAN": 1.31, "HSE06": 1.31, "DD-PBE0": 1.31, "HISS": 1.32, "HSE06, relaxed": 1.32}, "barrier's_range_across_methods": {"eV": 0.01, "percent_of_their_mean": 1}, "zero-point_change_eV": -0.03, "rates": {"100 °C": {"prefactor_THz": 96.0, "log10_of_the_rate_per_second": {"r²SCAN": -3.7, "HSE06": -3.7, "DD-PBE0": -3.7, "HISS": -3.8, "HSE06, relaxed": -3.9}, "range_in_decades": 0.2}, "250 °C": {"prefactor_THz": 96.0, "log10_of_the_rate_per_second": {"r²SCAN": 1.4, "HSE06": 1.3, "DD-PBE0": 1.3, "HISS": 1.3, "HSE06, relaxed": 1.3}, "range_in_decades": 0.1}, "400 °C": {"prefactor_THz": 96.0, "log10_of_the_rate_per_second": {"r²SCAN": 4.2, "HSE06": 4.2, "DD-PBE0": 4.2, "HISS": 4.1, "HSE06, relaxed": 4.1}, "range_in_decades": 0.1}}}, {"hop": "the vacancy moves", "saddles_on_the_way": 2, "at_the_highest": "a rearrangement on the way", "film's_change": {"furthest_move": "O by 2.71 Å", "move_over_0.5_Å": "2 O, 2 Zn and 1 Ga", "bonds_broken": "1 In–O, 1 Ga–O and 5 Zn–O", "bonds_made": "1 In–O and 3 Zn–O"}, "saddle": {"its_unstable_mode_moves_most": "Zn", "moving_O's_metals": "Zn at 1.95 Å (4 O), In at 2.10 Å (5 O), In at 2.33 Å (6 O)", "atoms_within_3.5_Å_of_the_moving_O_xyz": "O 0.00 0.00 0.00; Zn 0.94 1.70 0.09; In 0.68 -1.20 1.59; In -0.88 -0.47 -2.10; Zn -2.44 -0.53 0.92; O -2.55 -0.03 -0.88; O -1.24 -2.09 1.49; O 2.84 -0.42 -0.18; O 0.62 0.46 2.88; O 1.31 -0.48 -2.65; O 2.36 1.93 -1.30; O -0.32 3.32 -0.65; In 2.43 -2.00 -1.48", "imaginary_wavenumber_cm⁻¹": 90}, "end": {"metals_about_the_emptied_site": "In2Ga"}, "end_over_the_start_eV": {"r²SCAN": 0.96, "HSE06": 0.91, "DD-PBE0": 0.91, "HISS": 0.84}, "barrier_eV": {"r²SCAN": 1.32, "HSE06": 1.31, "DD-PBE0": 1.31, "HISS": 1.32, "HSE06, relaxed": 1.31}, "barrier's_range_across_methods": {"eV": 0.01, "percent_of_their_mean": 1}, "zero-point_change_eV": 0.02, "other_saddles_that_slow_it": [{"over_r²SCAN's_highest_eV": {"r²SCAN": -0.09, "HSE06": -0.1, "DD-PBE0": -0.11, "HISS": -0.12}, "imaginary_wavenumber_cm⁻¹": 55, "zero-point_change_eV": 0.02, "prefactor_THz": {"100 °C": 3.0, "250 °C": 3.6, "400 °C": 3.8}}], "rates": {"100 °C": {"prefactor_THz": 5.4, "log10_of_the_rate_per_second": {"r²SCAN": -5.1, "HSE06": -5.0, "DD-PBE0": -5.0, "HISS": -5.1, "HSE06, relaxed": -5.0}, "range_in_decades": 0.2}, "250 °C": {"prefactor_THz": 6.5, "log10_of_the_rate_per_second": {"r²SCAN": 0.0, "HSE06": 0.1, "DD-PBE0": 0.1, "HISS": 0.1, "HSE06, relaxed": 0.1}, "range_in_decades": 0.1}, "400 °C": {"prefactor_THz": 7.0, "log10_of_the_rate_per_second": {"r²SCAN": 2.8, "HSE06": 2.9, "DD-PBE0": 2.9, "HISS": 2.9, "HSE06, relaxed": 2.9}, "range_in_decades": 0.1}}, "notes": ["At the end, relaxing in HSE06 led to another structure, with a move of 0.5 Å, so that has no value.", "Its rates count the other saddle given too, while the barrier and the prefactor beside them are those of r²SCAN's highest alone. A height over it is from single points at both saddles, as the search left them, with spin tested only at a narrow gap. Relaxed HSE06 takes HSE06's."]}]}, {"charge": "0", "start": {"vacant_O_site_in_the_perfect_film": {"its_metals_(and_how_many_O_each_has)": "Ga at 1.89 Å (4 O), Ga at 1.92 Å (5 O), In at 2.29 Å (5 O), In at 2.30 Å (6 O)", "Bader_charge_e": -1.32, "electron's_potential_energy_over_the_mean_at_O_eV": -0.45}, "trapped_electrons": {"of_the_highest_filled_level": "Ga with 3 O has 20% (and gains 0.66 e), Ga with 4 O has 11% (and gains 0.38 e)", "closest_of_those_metals": "Ga–Ga at 2.77 Å, against 3.19 in the perfect film"}}, "search": "13 relaxations at neighbouring places, 13 NEBs and 14 saddles", "ionising": "It can give electrons to the conduction band. In r²SCAN the lowest such way found has its top 0.02 eV over the start. That is only an upper bound, and has no rate, since the band lies well over its true edge at this k-point.", "hops": "None with a converged saddle and its electrons trapped all the way was found within about 3.5 eV, which doesn't show that there is none."}], "note_on_the_runs": "A run of rough relaxations has up to four, with the time of all and the steps of the longest.", "run_times": ["rough r²SCAN relaxations of a search, in our DFT code, 11 runs (167 atoms): 49 to 621 s each on 8 vCPUs (AMD EPYC).", "rough r²SCAN bands, with their saddles and descents, in our DFT code, 53 runs (167 atoms): 167 to 1,692 s each on 8 vCPUs (AMD EPYC, Intel Xeon).", "a rough r²SCAN saddle and its descents, in our DFT code, 4 runs (167 atoms): 341 to 508 s each on 4 vCPUs (AMD EPYC, AMD EPYC 9755, Intel Xeon).", "r²SCAN saddle search and single point, in our DFT code, 5 runs (167 atoms): 225 to 378 s each on 8 vCPUs (AMD EPYC, AMD EPYC 9755).", "single points in HSE06, DD-PBE0, HISS, with the search for lower states, in our DFT code, 2 runs (167 atoms): 38 s each on one H100.", "HSE06 saddle search and single point, in our DFT code (167 atoms): 30 s on one H100.", "r²SCAN relaxation and single point, in our DFT code, 4 runs (167 atoms): 184 to 247 s each on 8 vCPUs (AMD EPYC).", "HSE06 relaxation and single point, in our DFT code (167 atoms): 21 s on one H100.", "the whole cell's rough r²SCAN force constants, by finite differences, in our DFT code, 4 runs (167 atoms): 163 to 230 s each on one H200.", "the whole cell's rough r²SCAN force constants, by finite differences, in our DFT code, 4 runs (167 atoms): 166 to 179 s each on one H100.", "single points in HSE06, DD-PBE0, HISS, with the search for lower states, in our DFT code, 6 runs (167 atoms): 40 to 82 s each on one H200.", "HSE06 saddle search and single point, in our DFT code, 3 runs (167 atoms): 26 to 31 s each on one H200.", "HSE06 relaxation and single point, in our DFT code, 3 runs (167 atoms): 20 to 27 s each on one H200.", "single points in r²SCAN, HSE06, DD-PBE0, HISS, with the search for lower states, in our DFT code, 6 runs (167 atoms): 39 to 43 s each on one H100."]}